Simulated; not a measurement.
{"property": "cleavage with guests", "host": "Al", "host_structure": "fcc", "plane": "(1 1 1)", "guest": "F between sites", "coverage": "3.63 per nm², which is 1 in 4 of the plane's own cells", "series": ["The cleavage of fcc Al on (1 1 1), with guests between sites, 1 in 4 cells", "The cleavage of fcc Al on (1 1 1), with F between sites"], "definition": "The guests lie in an ordered sheet at the cut. The work of separation is the energy to part the crystal at a cut, per unit area, and so is the sum of the two new faces' energies. The rigid one moves the two sides apart with no atom relaxed, and the traction is its slope with the opening. The relaxed work's change for each guest is the guest's energy on the new face less that in the crystal, which is the segregation energy in Rice and Wang's theory of embrittlement. A negative one weakens the crystal. The number of guests is fixed, as in a fast fracture, and every cell is neutral. The relaxed work takes them from their lowest form in the crystal to their lowest on a face, and the rigid one parts the crystal as it has relaxed around them. The rigid values are those of one cut. The cut one layer further along, or one that leaves the guests on the other half, can be weaker. Other defects of the same atoms in the crystal, such as a guest on a host atom's site, with that atom pushed out, weren't searched, and may be lower. The z axis is the plane's normal, so a slab's upper face is (1 1 1).", "method": "r²SCAN in VASP 6.6.1 (a patched build), on 28 sites that are 16.1 Å thick, in a cell of 5.64 × 5.64 Å at 60°, with about 12.5 Å of vacuum once they're apart. The learned potential PET-MAD ranked the plane's cuts, of which r²SCAN's lowest was taken, and searched the clean faces for a reconstruction in this cell. It then relaxed the guest from a grid over the faces and from just under them, and from the crystal's empty spheres near the cut, in 141 relaxations. r²SCAN relaxed the lowest forms, and every value and structure here is DFT's. In the crystal the plane's lattice and the cell's lean were held, and its height relaxed on the coarser mesh, so the traction at no opening isn't quite zero. The guest was given no moment of its own in its relaxations. Proposed forms in which a layer peels off, or a whole dense plane of a clean face slides onto other sites, were left out, since in a metastable crystal they begin another phase. The slab's middle, with 4 of its atoms, was held as in the crystal. The rest was relaxed on 48 k-points, and the energy is on 121 k-points, with Methfessel–Paxton smearing of 0.4 eV and, where its faces differ, a dipole correction. A relaxation had that only if the slab has a gap and its two vacuum levels differ by over 1 eV. The closed cell has the same points in the plane, and its cut was opened by lengthening its third vector, with fewer points along that as it opens, which can move the curve's tail by up to 3% of the work. All values are from plane waves to 600 eV and the PAW datasets Al and F_GW_new. Stresses were corrected for the basis's Pulay stress. The clean cells were run without spin. PBEsol, RPBE and r²SCAN+rVV10 repeated the key energies, and the traction at r²SCAN's peak, as single points on its structures, strained to their own lattices, but for r²SCAN+rVV10, which is on r²SCAN's. The other functionals had the starting moments of r²SCAN's magnetic states, and tried no others. Bader's charges are from critic2. Neighbours are listed out to 3.44 Å, or to 1.22 times the nearest one's distance if that is more, and gaps are those on the k-mesh. There is no spin–orbit coupling, zero-point motion or temperature.", "known_errors": "Values of this sort haven't been checked against measurements. In a few tests, a finer k-mesh, a thicker slab or single points in a second code, our DFT code, moved a guest's change in the relaxed work by about 0.01 eV, or under 1% of its cell's work. A harder search of 9 random cases moved none by over 0.01 eV. Those forms are included, but a face, or a guest on a site, may have a lower one too. The changes in the rigid work and the traction depend far more on the guest's form, and on how it lies to the cut: with N in AlN, two equally low forms give the first as 0.0 and −1.0 eV. ", "change_in_the_relaxed_work_eV_per_guest": {"r2SCAN": -2.16, "PBEsol": -1.94, "RPBE": -2.22, "r2SCAN+rVV10": -2.09}, "agreement_on_that_change": "The methods agree on the sign. They span 0.28 eV, or 13% of their mean size.", "change_in_the_relaxed_work_percent": {"r2SCAN": -66.3, "PBEsol": -56.9, "RPBE": -82.1, "r2SCAN+rVV10": -55.2}, "change_in_the_rigid_work_eV_per_guest": {"r2SCAN": -1.58, "PBEsol": -1.44, "RPBE": -1.51, "r2SCAN+rVV10": -1.56}, "change_in_the_peak_traction_percent": {"r2SCAN": -59.7, "PBEsol": -46.3, "RPBE": -56.7, "r2SCAN+rVV10": -56.7}, "agreement_on_the_traction's_change": "The methods agree on the sign. They span 13.4 percentage points, or 24% of their mean size.", "relaxed_work_of_separation_J_per_m2": {"with_guests": {"r2SCAN": 0.636, "PBEsol": 0.843, "RPBE": 0.272, "r2SCAN+rVV10": 0.988}, "clean": {"r2SCAN": 1.89, "PBEsol": 1.954, "RPBE": 1.514, "r2SCAN+rVV10": 2.2}}, "peak_traction_GPa": {"with_guests": {"r2SCAN": 5.48, "PBEsol": 6.52, "RPBE": 4.68, "r2SCAN+rVV10": 6.06}, "clean": {"r2SCAN": 13.6, "PBEsol": 12.1, "RPBE": 10.8, "r2SCAN+rVV10": 14.0}}, "cut": {"bonds_broken_in_the_cell": "12 Al–Al of 2.82 Å", "outermost_atoms": "4 Al on both faces", "gap_between_its_atomic_planes_ang": 2.3}, "perfect_crystal_r2SCAN": {"space_group": "Fm-3m (225)", "conventional_cell_to_which_the_indices_refer": {"a_ang": 3.988}, "atoms": [{"element": "Al", "neighbours_ang": "12 Al at 2.820", "bader_charge_e": 0.0}]}, "guest_in_the_crystal_r2SCAN": {"distance_from_the_cut's_middle_ang": 0.41, "neighbours_ang": "3 Al at 1.963, 1 Al at 2.017, 6 Al at 3.284, 3 Al at 3.335", "bader_charge_e": -1.14, "expansion_along_the_normal_on_the_coarser_mesh_ang": 0.31, "that_on_the_finer_mesh_estimated_from_its_remaining_stress_ang": 0.36, "starts_on_the_coarser_mesh": [{"start": "one of the search's", "ended": "as the one given"}, {"start": "one of the search's", "energy_eV": 0.0}, {"start": "one of the search's", "energy_eV": 0.17, "distance_from_the_cut's_middle_ang": 0.0, "neighbours_ang": "2 Al at 1.787, 4 Al at 2.779, 4 Al at 3.165"}, {"start": "a shake of the best", "energy_eV": 0.0}], "structure": {"cell_ang": [[5.64, 0.0, 0.0], [2.82, 4.884, 0.0], [-2.82, -1.628, 16.429]], "atoms_ang": ["Al 1.412 0.830 1.225", "Al 2.816 1.641 3.575", "Al 4.233 2.459 5.875", "Al 5.639 3.271 8.211", "Al 7.053 4.087 10.486", "Al 8.436 4.885 12.802", "Al 9.873 5.715 14.915", "Al 2.703 3.339 1.362", "Al 4.232 4.095 3.576", "Al 5.632 4.907 5.924", "Al 7.053 5.720 8.211", "Al 8.459 6.532 10.530", "Al 9.873 7.375 12.802", "Al 11.287 8.156 15.249", "Al 4.230 0.694 1.362", "Al 5.650 1.640 3.576", "Al 7.053 2.446 5.924", "Al 8.468 3.271 8.211", "Al 9.873 4.082 10.530", "Al 11.311 4.885 12.802", "Al 12.694 5.720 15.249", "Al 5.757 3.339 1.371", "Al 7.054 4.087 3.707", "Al 8.474 4.907 5.926", "Al 9.874 5.715 8.239", "Al 11.288 6.532 10.530", "Al 12.694 7.344 12.880", "Al 14.100 8.156 15.249", "F 1.415 -2.424 0.503"]}}, "guest_on_a_face_r2SCAN": {"face": "upper", "height_over_the_host's_outermost_atom_ang": 1.68, "neighbours_ang": "1 Al at 1.678", "bader_charge_e": -0.87, "work_function_eV": {"upper_face": 5.92, "lower_face": 4.06}, "starts_on_the_coarser_mesh": [{"start": "one of the search's", "energy_eV": 0.18, "face": "upper", "height_over_the_host's_outermost_atom_ang": 1.28, "neighbours_ang": "2 Al at 1.900, 1 Al at 2.913, 1 Al at 3.030"}, {"start": "one of the search's", "ended": "as the one given"}, {"start": "a shake of the best", "energy_eV": 0.0}], "structure": {"cell_ang": [[5.64, 0.0, 0.0], [2.82, 4.884, 0.0], [0.0, 0.0, 28.6]], "atoms_ang": ["Al 1.413 0.816 6.257", "Al 2.823 1.631 8.585", "Al 4.231 2.443 10.895", "Al 5.640 3.257 13.212", "Al 7.048 4.070 15.564", "Al 8.477 4.895 17.850", "Al 9.861 5.693 20.627", "Al 2.823 3.258 6.250", "Al 4.232 4.071 8.585", "Al 5.642 4.885 10.890", "Al 7.050 5.699 13.212", "Al 8.459 6.510 15.529", "Al 9.866 7.302 17.847", "Al 11.279 8.131 20.115", "Al 4.233 0.817 6.250", "Al 5.641 1.631 8.585", "Al 7.051 2.444 10.890", "Al 8.460 3.257 13.212", "Al 9.867 4.072 15.529", "Al 11.256 4.894 17.847", "Al 12.681 5.703 20.115", "Al 5.642 3.258 6.250", "Al 7.052 4.072 8.579", "Al 8.460 4.885 10.890", "Al 9.870 5.699 13.212", "Al 11.276 6.511 15.528", "Al 12.685 7.324 17.805", "Al 14.085 8.132 20.113", "F 1.391 0.803 22.305"]}}, "clean_slab_r2SCAN": {"work_function_eV": 4.08, "largest_move_from_the_crystal's_sites_ang": 0.04}, "rigid_opening_with_guests_r2SCAN": {"columns": ["opening_ang", "energy_J_per_m2", "traction_GPa"], "rows": ["0 | 0.0 | -0.83", "0.25 | 0.063 | 4.62", "0.45 | 0.165 | 5.44", "0.5 | 0.192 | 5.48", "0.65 | 0.273 | 5.36", "0.9 | 0.402 | 4.97", "1.4 | 0.618 | 3.57", "2.2 | 0.824 | 1.76", "apart | 0.972 | –"]}, "rigid_opening_clean_r2SCAN": {"columns": ["opening_ang", "energy_J_per_m2", "traction_GPa"], "rows": ["0 | 0.0 | 0.33", "0.25 | 0.172 | 11.3", "0.45 | 0.427 | 13.6", "0.65 | 0.695 | 12.9", "0.9 | 0.986 | 10.3", "1.4 | 1.387 | 5.84", "2.2 | 1.692 | 2.41", "apart | 1.893 | –"]}, "run_times": ["r²SCAN relaxation of the crystal, in VASP (1 atoms): 97 s on 16 vCPUs (AMD EPYC).", "a search of cuts and their faces on the learned potential PET-MAD (7 atoms): 77 s on 16 vCPUs (AMD EPYC).", "r²SCAN relaxation of a slab, in VASP (7 atoms): 46 s on 16 vCPUs (AMD EPYC).", "r²SCAN relaxation of a slab, from a shake, in VASP (7 atoms): 198 s on 16 vCPUs (AMD EPYC).", "a search of faces in a wider cell on the learned potential PET-MAD (28 atoms): 206 s on 16 vCPUs (AMD EPYC).", "r²SCAN relaxation of a slab, in VASP, 3 runs (28 to 29 atoms): 111 to 2,116 s each on 32 vCPUs (AMD EPYC).", "r²SCAN relaxation of a slab, from a shake, in VASP, 2 runs (28 to 29 atoms): 769 to 2,013 s each on 32 vCPUs (AMD EPYC).", "a search of a guest's sites on the learned potential PET-MAD (28 atoms): 56 s on 16 vCPUs (AMD EPYC).", "r²SCAN single point of the closed cell, in VASP, 3 runs (28 to 29 atoms): 97 to 1,106 s each on 32 vCPUs (AMD EPYC, Intel Xeon).", "r²SCAN single point of a slab, in VASP, 4 runs (28 to 29 atoms): 180 to 552 s each on 32 vCPUs (AMD EPYC, Intel Xeon).", "r²SCAN single point of a partly opened cut, in VASP, 13 runs (28 to 29 atoms): 197 to 1,406 s each on 32 vCPUs (AMD EPYC, Intel Xeon).", "PBEsol relaxation of the crystal, in VASP (1 atoms): 20 s on 16 vCPUs (AMD EPYC).", "PBEsol single point of the closed cell, in VASP, 2 runs (28 to 29 atoms): 165 to 270 s each on 32 vCPUs (AMD EPYC).", "PBEsol single point of a slab, in VASP, 4 runs (28 to 29 atoms): 73 to 395 s each on 32 vCPUs (AMD EPYC, Intel Xeon).", "PBEsol single point of a partly opened cut, in VASP, 2 runs (28 to 29 atoms): 100 to 367 s each on 32 vCPUs (AMD EPYC).", "RPBE relaxation of the crystal, in VASP (1 atoms): 23 s on 16 vCPUs (AMD EPYC).", "RPBE single point of the closed cell, in VASP, 2 runs (28 to 29 atoms): 101 to 347 s each on 32 vCPUs (AMD EPYC).", "RPBE single point of a slab, in VASP, 4 runs (28 to 29 atoms): 60 to 281 s each on 32 vCPUs (AMD EPYC).", "RPBE single point of a partly opened cut, in VASP, 2 runs (28 to 29 atoms): 137 to 365 s each on 32 vCPUs (AMD EPYC).", "r²SCAN+rVV10 single point of the closed cell, in VASP, 2 runs (28 to 29 atoms): 144 to 804 s each on 32 vCPUs (AMD EPYC, Intel Xeon).", "r²SCAN+rVV10 single point of a slab, in VASP, 4 runs (28 to 29 atoms): 183 to 1,049 s each on 32 vCPUs (AMD EPYC).", "r²SCAN+rVV10 single point of a partly opened cut, in VASP, 2 runs (28 to 29 atoms): 382 to 1,312 s each on 32 vCPUs (AMD EPYC).", "a search of a guest's sites under the faces on the learned potential PET-MAD (28 atoms): 41 s on 16 vCPUs (Intel Xeon).", "a search of a guest's sites in the crystal on the learned potential PET-MAD (28 atoms): 118 s on 16 vCPUs (Intel Xeon).", "r²SCAN relaxation of the crystal with its guest, in VASP, 3 runs (29 atoms): 617 to 2,056 s each on 32 vCPUs (AMD EPYC, Intel Xeon).", "r²SCAN relaxation of the crystal with its guest, from a shake, in VASP (29 atoms): 1,455 s on 32 vCPUs (AMD EPYC)."]}